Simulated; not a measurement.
{"formula": "CrVSe5", "space_group": "P2_1/m", "property": "altermagnetism and spin splitting", "method": {"name": "r²SCAN+rVV10", "program": "dft", "known_error": "Its classing of a given order agreed with a second analysis for all 137 antiferromagnets in our tests, so it is as sure as the calculated order and structure."}, "notes": ["These values belong to the calculated collinear order, which may well not be the real one, and another order would have others.", "In the calculated order, spins are opposed in all of the Cr–Cr pairs at 3.39 Å and in all of the V–V pairs at 3.39 Å. The real crystal's pattern can be another.", "The remaining notes are on the crystal's structure and ground state.", "A non-collinear magnetic order, of which none was calculated, may be lower.", "Without a U, r²SCAN+rVV10 can turn an insulating sulfide or selenide with moments into a metal, as r²SCAN did GaV₄S₈ in our tests, though most such metals had no gap in HSE06 either.", "r²SCAN+rVV10 can give a metal moments that are too large, or that the real one lacks, and can choose the wrong order."], "caution": "The crystal's structure or ground state is in some doubt; see the notes after the results.", "structure": {"cell": {"a": 9.186, "b": 3.389, "c": 10.381, "beta": 115.91}, "sites": [["Cr", "2e", 0.063, 0.25, 0.3877], ["V", "2e", 0.7732, 0.25, 0.8679], ["Se", "2e", 0.0184, 0.25, 0.1309], ["Se", "2e", 0.1511, 0.25, 0.6509], ["Se", "2e", 0.3277, 0.25, 0.0028], ["Se", "2e", 0.4554, 0.25, 0.2498], ["Se", "2e", 0.727, 0.25, 0.5973]], "relaxed_in": "r²SCAN+rVV10", "starting_structure": "a guess, made by putting other elements into another crystal's structure, and relaxing or resizing it with learned potentials"}, "values": {"is_altermagnet": false, "largest_spin_moment_within_a_sphere_μB": 2.69}, "ground_state": {"method": "r²SCAN+rVV10", "program": "dft", "energy_above_hull_meV_per_atom": 30, "magnetic_order": "antiferromagnetic"}, "notes_on_the_results": {"notes": ["It isn't an altermagnet, since a translation takes one spin's atoms to the other's, which makes the two spins' bands the same at every k-point. None of the orders that were searched is one.", "The remaining notes are on the crystal's structure and ground state.", "In its magnetic order, a distortion strains the crystal by up to 0.7% and shifts atoms by up to 0.04 Å, which is averaged out in the structure that is given."]}}